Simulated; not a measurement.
{"material": "Fm-3m Co₂MnSi(110) on P4/nmm SnO(001)", "family": "metals on semiconductors and insulators", "design": {"substrate": "SnO", "film": "Co2MnSi", "fit": 1}, "method": "One abrupt interface between two stoichiometric slabs in vacuum, at 0 K, with the film strained to the substrate. Indices are on the axes of each space group's standard setting. Each crystal was relaxed beforehand in r²SCAN+rVV10 in VASP. The learned potential PET-MAD ranked its faces and endings, and with D3 chose the arrangement, and but for magnetic metals and some other magnets set the film's thinning and inner displacements and each slab's far face, which DFT holds as they are. r²SCAN+rVV10 in our DFT code (PAW, 480 eV, dipole correction) relaxed up to 6 Å on each side of the interface, and the same atoms of each slab alone, for up to three pairs of endings. The values are those of the pair with the highest work of separation less the cost of its two cuts, which is the potential's less what the bare slabs gain in DFT. Band edges are those of the unstrained bulk crystals in HSE06, plus any spin–orbit shift from r²SCAN in VASP, lined up by the atoms' potentials in each slab's middle, and followed to the interface along any field there.", "check_against_measurements": {"summary": "The barriers were compared with published measurements on 249 pairs, whatever face was measured and with a pair's two barriers related by its measured gap, and were 0.45 eV off for electrons and 0.53 for holes (root mean square), with the largest misses on wide gaps. Their differences between two substrates under one metal beat predicting none, though for electrons only narrowly without the gaps of over 5 eV, but those between two metals on one substrate didn't: they were 0.44 eV off against 0.38, though 70% of those measured at 0.2 eV or more had the right sign. The works were compared with those of 62 pairs, mostly from liquid drops on ceramics or glass and then raised by 28% (the median by which the solid metals' calculated surface energies exceed their liquids' measured surface tensions), and were 0.76 J/m² too high on average, most of all on nitrides, SiC and diamond, and their differences were worse than predicting none (1.04 against 0.54 J/m²). The dipole is unchecked. Where two metals' barriers were calculated to differ by 0.65 eV or more, the measured difference was typically a third of that, so a ranking of metals is the calculation's, and may not hold in real contacts. The 25 electron barriers that were calculated at 0.6 eV or less, with 1.5 eV or more for holes, were 0.5 eV too low on average. About a fifth of the library was added after this comparison: most of its magnets, ordered alloys and semimetals, every crystal of over 24 atoms, and those with Pr, Nd or a noble gas. Eleven electron barriers with those metals, seven of them Cr's, were then 0.77 eV off, or 0.43 without Cr on BN, which was 2.2 eV too low. Three more were stopped unfinished.", "properties": {"electron barrier": {"bar": "missed, with an error in a change of substrate of 0.63 eV, against a bar of 0.40 and 1.31 for predicting no change", "least_change_taken_as_resolved": "0.65 eV"}, "hole barrier": {"bar": "missed, with an error in a change of substrate of 0.80 eV, against a bar of 0.40 and 1.71 for predicting no change", "least_change_taken_as_resolved": "0.8 eV"}}, "failed": {"a barrier's change between two metals on one substrate": "an error of 0.44 eV, against a bar of 0.40 and 0.38 for predicting no change", "work of separation": "an error in a change of 1.04 J/m², against a bar of 0.45 and 0.54 for predicting no change"}}, "known_limit": "Against measurements of liquid metals on crystals with a gap, this method's works of separation did worse than predicting no change. They are those of ideal, clean faces, and can be many times the measured ones, above all on diamond, SiC and nitrides.", "warnings": ["Nothing tests how far the two crystals would react in time, or whether this interface could be grown. Other faces, endings or oxygen contents can give very different values."], "caution": "Some of these results are doubtful; see the notes after them.", "substrate": {"formula": "SnO", "space_group": "P4/nmm", "lattice_lengths_A": [3.797, 3.797, 4.771], "face": "(001)", "cells_in_the_ending": 1, "outer_planes_before_relaxing": "Sn, O₂ at 1.2 Å, Sn at 2.3 Å", "on_the_relaxed_bare_face": "each element's outermost atom lies at a depth of 0.0 Å for Sn and 1.2 Å for O", "hse06_gap_eV": 0.24, "r2scan_rvv10_gap_without_spin_orbit_coupling_eV": -0.01, "spin_orbit_coupling_included": true, "bare_ionisation_energy_eV": 4.37, "bare_electron_affinity_eV": 4.13}, "film": {"formula": "Co2MnSi", "space_group": "Fm-3m", "lattice_lengths_A": [5.573, 5.573, 5.573], "face": "(110)", "cells_in_the_ending": 1, "outer_planes_before_relaxing": "Co₂MnSi, Co₂MnSi at 2.0 Å", "on_the_relaxed_bare_face": "each element's outermost atom lies at a depth of 0.0 Å for Mn, 0.1 Å for Co and 0.2 Å for Si", "note": "The lattice lengths are the unstrained crystal's, and the bare levels the strained film's.", "bare_work_function_eV": 4.79}, "fit": "2 cells of Co₂MnSi(110) on 3 of SnO(001), with [1-10] along [100], in 43.3 Å² and 108 atoms; the film is strained by +2.2% and −3.6% in the plane and +0.8% along its normal", "values": {"electron_barrier_eV": -0.2, "hole_barrier_eV": 0.45, "work_of_separation_J_per_m2": 1.71, "shortest_distance_across_A": 2.41, "interface_dipole_eV": 0.87}, "standard_errors": {"electron_barrier_eV": 0.2, "hole_barrier_eV": 0.2, "interface_dipole_eV": 0.2}, "definitions": {"electron_barrier_eV": "The substrate's conduction edge less the Fermi level.", "hole_barrier_eV": "The Fermi level less the substrate's valence edge.", "work_of_separation_J_per_m2": "The energy to part the interface into two relaxed slabs, with the film still strained.", "shortest_distance_across_A": "The shortest distance between an atom of the substrate and one of the film.", "interface_dipole_eV": "How far joining raises the film's levels against the substrate's, from where a common vacuum level puts them.", "standard_errors": "Rough allowances for tied endings, a field in a slab, charge in r²SCAN's bands or a semimetal's gap on the k-mesh. They aren't statistical, and leave out the method's own error."}, "search": ["the learned potential PET-MAD, with D3's dispersion, relaxed 32 placings, and has a work of separation of 1.41 J/m² for this one", "SnO ends, before relaxing and in one cell of its face, in Sn, O₂ at 1.2 Å, Sn at 2.3 Å", "Co₂MnSi ends, before relaxing and in one cell of its face, in Co₂MnSi, Co₂MnSi at 2.0 Å", "the potential has no spin, and was given Ni in place of Co", "in the search, ferromagnetic Co₂MnSi kept its bulk's structure throughout"], "other_endings": [], "bonding": "shortest distance across 2.41 Å (Co–Sn, the film's atom first); contacts within 1.17 times their covalent radii and 0.7 Å of both atoms' shortest: Co–Sn 9.2 per nm² at 2.41–2.65 Å, Mn–Sn 4.6 per nm² at 2.88 Å", "structure": {"cell_A": [[3.797, 0.0, 0.0], [0.0, 11.392, 0.0], [0.0, 0.0, 48.0]], "symbols": "Sn O O Sn Sn O O Sn Sn O O Sn Sn O O Sn Sn O O Sn Sn O O Sn Sn O O Sn Sn O O Sn Sn O O Sn Sn O O Sn Sn O O Sn Sn O O Sn Sn O O Sn Sn O O Sn Sn O O Sn Co Co Mn Si Co Co Mn Si Co Co Mn Si Co Co Mn Si Co Co Mn Si Co Co Mn Si Co Co Mn Si Co Co Mn Si Co Co Mn Si Co Co Mn Si Co Co Mn Si Co Co Mn Si", "substrate_atoms": 60, "positions_from_the_learned_potential_A": [[3.79, 1.9, 7.1], [3.79, 0.0, 8.27], [1.89, 1.9, 8.27], [1.89, 0.0, 9.42], [0.0, 1.9, 12.01], [0.0, 0.0, 13.16], [1.9, 1.9, 13.16], [1.9, 0.0, 14.31], [0.0, 1.9, 16.78], [0.0, 0.0, 17.93], [1.9, 1.9, 17.93], [1.9, 0.0, 19.08], [0.0, 1.9, 21.55], [0.0, 0.0, 22.7], [1.9, 1.9, 22.7], [1.9, 0.0, 23.85], [0.0, 1.89, 26.25], [0.0, 0.05, 27.52], [1.9, 1.9, 27.38], [1.9, 0.09, 28.58], [3.79, 5.7, 7.1], [3.79, 3.8, 8.27], [1.89, 5.7, 8.27], [1.89, 3.8, 9.42], [0.0, 5.7, 12.01], [0.0, 3.8, 13.16], [1.9, 5.7, 13.16], [1.9, 3.8, 14.31], [0.0, 5.7, 16.78], [0.0, 3.8, 17.93], [1.9, 5.7, 17.93], [1.9, 3.8, 19.08], [0.0, 5.7, 21.55], [0.0, 3.8, 22.7], [1.9, 5.7, 22.7], [1.9, 3.8, 23.85], [0.0, 5.73, 26.47], [0.0, 3.75, 27.52], [1.9, 5.66, 27.66], [1.9, 3.7, 28.58], [3.79, 9.5, 7.1], [3.79, 7.6, 8.27], [1.89, 9.5, 8.27], [1.89, 7.6, 9.42], [0.0, 9.49, 12.01], [0.0, 7.59, 13.16], [1.9, 9.49, 13.16], [1.9, 7.59, 14.31], [0.0, 9.49, 16.78], [0.0, 7.59, 17.93], [1.9, 9.49, 17.93], [1.9, 7.59, 19.08], [0.0, 9.49, 21.55], [0.0, 7.59, 22.7], [1.9, 9.49, 22.7], [1.9, 7.59, 23.85], [0.0, 9.45, 26.47], [0.01, 7.59, 27.64], [1.9, 9.53, 27.66], [1.89, 7.6, 28.85], [3.75, 9.02, 40.9], [3.75, 0.48, 40.9], [1.85, 10.45, 40.9], [1.85, 1.9, 40.9], [1.85, 0.48, 38.91], [1.85, 9.02, 38.91], [3.75, 1.9, 38.91], [3.75, 10.45, 38.91], [3.75, 9.02, 36.92], [3.75, 0.48, 36.92], [1.85, 10.45, 36.92], [1.85, 1.9, 36.92], [1.85, 0.48, 34.94], [1.85, 9.02, 34.94], [3.75, 1.9, 34.94], [3.75, 10.45, 34.94], [3.75, 9.02, 32.95], [3.75, 0.48, 32.95], [1.85, 10.45, 32.95], [1.85, 1.9, 32.95], [1.85, 0.48, 30.97], [1.85, 9.02, 30.97], [3.75, 1.9, 30.97], [3.75, 10.45, 30.97], [3.75, 3.33, 40.9], [3.75, 6.17, 40.9], [1.85, 4.75, 40.9], [1.85, 7.6, 40.9], [1.85, 6.17, 38.91], [1.85, 3.33, 38.91], [3.75, 7.6, 38.91], [3.75, 4.75, 38.91], [3.75, 3.33, 36.92], [3.75, 6.17, 36.92], [1.85, 4.75, 36.92], [1.85, 7.6, 36.92], [1.85, 6.17, 34.94], [1.85, 3.33, 34.94], [3.75, 7.6, 34.94], [3.75, 4.75, 34.94], [3.75, 3.33, 32.95], [3.75, 6.17, 32.95], [1.85, 4.75, 32.95], [1.85, 7.6, 32.95], [1.85, 6.17, 30.97], [1.85, 3.33, 30.97], [3.75, 7.6, 30.97], [3.75, 4.75, 30.97]], "relaxed_positions_A": [[3.79, 1.9, 7.1], [3.79, 0.0, 8.27], [1.89, 1.9, 8.27], [1.89, 0.0, 9.42], [0.0, 1.9, 12.01], [0.0, 0.0, 13.16], [1.9, 1.9, 13.16], [1.9, 0.0, 14.31], [0.0, 1.9, 16.78], [0.0, 0.0, 17.93], [1.9, 1.9, 17.93], [1.9, 0.0, 19.08], [0.0, 1.9, 21.55], [0.0, 0.0, 22.7], [1.9, 1.9, 22.7], [1.9, 0.0, 23.85], [-0.0, 1.9, 26.25], [0.0, 0.02, 27.46], [1.9, 1.9, 27.35], [1.9, 0.06, 28.57], [3.79, 5.7, 7.1], [3.79, 3.8, 8.27], [1.89, 5.7, 8.27], [1.89, 3.8, 9.42], [0.0, 5.7, 12.01], [0.0, 3.8, 13.16], [1.9, 5.7, 13.16], [1.9, 3.8, 14.31], [0.0, 5.7, 16.78], [0.0, 3.8, 17.93], [1.9, 5.7, 17.93], [1.9, 3.8, 19.08], [0.0, 5.7, 21.55], [0.0, 3.8, 22.7], [1.9, 5.7, 22.7], [1.9, 3.8, 23.85], [0.0, 5.74, 26.4], [0.0, 3.78, 27.46], [1.9, 5.67, 27.55], [1.9, 3.74, 28.57], [3.79, 9.5, 7.1], [3.79, 7.6, 8.27], [1.89, 9.5, 8.27], [1.89, 7.6, 9.42], [0.0, 9.49, 12.01], [0.0, 7.59, 13.16], [1.9, 9.49, 13.16], [1.9, 7.59, 14.31], [0.0, 9.49, 16.78], [0.0, 7.59, 17.93], [1.9, 9.49, 17.93], [1.9, 7.59, 19.08], [0.0, 9.49, 21.55], [0.0, 7.59, 22.7], [1.9, 9.49, 22.7], [1.9, 7.59, 23.85], [-0.0, 9.45, 26.4], [-0.0, 7.6, 27.61], [1.9, 9.52, 27.55], [1.9, 7.59, 28.8], [3.8, 9.02, 40.87], [3.8, 0.48, 40.87], [1.9, 10.45, 40.87], [1.9, 1.9, 40.87], [1.9, 0.48, 38.88], [1.9, 9.02, 38.88], [3.8, 1.9, 38.88], [3.8, 10.45, 38.88], [3.8, 9.02, 36.9], [3.8, 0.48, 36.9], [1.9, 10.45, 36.9], [1.9, 1.9, 36.9], [1.9, 0.47, 34.92], [1.9, 9.03, 34.93], [3.8, 1.9, 34.92], [3.8, 10.46, 34.93], [3.8, 8.99, 32.98], [3.8, 0.52, 32.92], [1.9, 10.44, 32.98], [1.9, 1.9, 32.87], [1.9, 0.35, 30.97], [1.9, 9.06, 31.0], [3.8, 1.9, 30.8], [3.8, 10.42, 31.11], [3.8, 3.33, 40.87], [3.8, 6.17, 40.87], [1.9, 4.75, 40.87], [1.9, 7.6, 40.87], [1.9, 6.17, 38.88], [1.9, 3.33, 38.88], [3.8, 7.6, 38.88], [3.8, 4.75, 38.88], [3.8, 3.33, 36.9], [3.8, 6.17, 36.9], [1.9, 4.75, 36.9], [1.9, 7.6, 36.9], [1.9, 6.17, 34.93], [1.9, 3.33, 34.92], [3.8, 7.6, 34.95], [3.8, 4.74, 34.93], [3.8, 3.29, 32.92], [3.8, 6.21, 32.98], [1.9, 4.75, 32.98], [1.9, 7.6, 32.95], [1.9, 6.14, 31.0], [1.9, 3.46, 30.97], [3.8, 7.6, 30.96], [3.8, 4.78, 31.11]], "largest_force_eV_per_A": 0.061}, "notes_on_the_results": {"warnings": ["r²SCAN all but closes SnO's gap, so its edges are less sure.", "The Fermi level has reached r²SCAN's own conduction band, whose carriers hold it back, so the barriers are less sure. The edges are read just behind the relaxed atoms.", "A negative barrier's size isn't reliable, since the edges were corrected after the charge had settled, and the k-mesh misses the band's extremum. It means that there is little or no barrier, and that the other is about the gap."]}, "run_times": ["structure search with the learned potential PET-MAD and D3 (108 atoms): 175 s on 16 vCPUs (Intel Xeon).", "r²SCAN+rVV10 potentials and edges of a bulk crystal in our DFT code (4 atoms): 7 s on 16 vCPUs (Intel Xeon).", "HSE06 band edges of a bulk crystal in our DFT code (4 atoms): 8 s on 16 vCPUs (AMD EPYC).", "r²SCAN+rVV10 relaxation of a slab in our DFT code, 3 runs (48 to 108 atoms): 62 to 1,565 s each on 16 vCPUs (AMD EPYC).", "r²SCAN+rVV10 single point of a slab in our DFT code (108 atoms): 400 s on 60 vCPUs (Intel Xeon).", "r²SCAN+rVV10 single point of a slab in our DFT code, 2 runs (48 to 60 atoms): 70 to 96 s each on 16 vCPUs (AMD EPYC)."]}